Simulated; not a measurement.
{"formula": "Ac2SnAt2", "space_group": "R-3m", "property": "band gap", "method": {"name": "HSE06, without phonons or spin–orbit coupling, but for the values that name the coupling", "program": "dft", "known_error": "We have no test against measurement on compounds of Po or At, and in our tests on 56 of Tl, Pb or Bi, HSE06 without spin–orbit coupling missed the measured gap by 0.5 eV on average, and was usually too wide."}, "notes": ["The change that spin–orbit coupling makes to the gap is from HSE06 made self-consistent with it.", "In our tests on 16 gaps under 4 eV, HSE06 with the coupling was 0.2 eV narrower than measured on average, and it can be 1 eV narrower in an ionic crystal.", "Coordinates of k are in the reciprocal axes of the conventional cell.", "The remaining notes are on the crystal's structure and ground state.", "Nearly all the compounds of At from which the hull is built are copies of like elements' compounds, so a missing competing phase is likelier than usual.", "Spin–orbit coupling, left out unless a result names it, is strong in At. In our r²SCAN tests it raised four astatides' formation energies by 0.2 eV per At atom, lowered KAtF₄'s by as much, and narrowed the astatides' gaps by up to 0.9 eV.", "The ground state's two gaps alone don't show whether spin–orbit coupling has inverted the bands."], "caution": "Some of these results are doubtful; see the notes after them.", "values": {"band_gap_eV": 0.71, "gap_type": "indirect", "valence_top_at": "Γ", "conduction_bottom_at": "zone-boundary point k = (0, 0.5, 1)", "least_direct_gap_eV": 0.83, "least_direct_gap_at": "zone-boundary point k = (0.5, 0, 0.5)", "band_gap_with_spin_orbit_eV": 0.46, "least_direct_gap_with_spin_orbit_eV": 0.7}, "structure": {"cell": {"a": 4.829, "c": 33.843}, "sites": [["Ac", "6c", 0, 0, 0.3874], ["Sn", "3a", 0, 0, 0], ["At", "6c", 0, 0, 0.2156]], "relaxed_in": "r²SCAN+rVV10", "starting_structure": "a guess, made by putting other elements into another crystal's structure, with its cell estimated from like compounds, by learned potentials and a fit to DFT's volumes"}, "ground_state": {"method": "r²SCAN+rVV10", "program": "dft", "energy_above_hull_meV_per_atom": 0, "band_gap_eV": 0.58, "band_gap_with_spin_orbit_eV": 0.36, "magnetic_order": "none"}, "notes_on_the_results": {"notes": ["In so narrow a gap the coupling may have inverted the bands, which this calculation doesn't check."]}, "run_times": {"this_property": ["HSE06 single point with band energies (5 atoms, 100 k-points, bands at 4 k-points): 83 s on 32 vCPUs (Intel Xeon).", "HSE06+SOC single point with band energies (5 atoms, 100 k-points, bands at 1 k-point): 87 min on 32 vCPUs (Intel Xeon).", "Together these used 47 vCPU-hours."]}}